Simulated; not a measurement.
{"series": "Core-level shifts of the host's atoms around a guest on a site of Ga next to a vacancy of In in crystalline InGaZnO₄, with Ga and Zn ordered in rows", "what_changes": "the guest and the charge, and with them at times the shape or the kind of site", "about": "These values are gathered from the members' own records, and the series may have further members that aren't given here. A pair of members is compared in the methods that have both. The methods disagree on it if two put it in opposite orders, each by more than any stated margin, and it's otherwise too close to tell if one is within that margin. Signs are counted likewise. A percentage is null where the mean size is within the margin. Agreement between methods doesn't show that they're right.", "quantities": [{"quantity": "the O 1s shift of any O that is bonded to H, or else of the defect's own O, or else of the one whose bonds it changes most, or if our count of bonds finds none, of the one within 5.5 Å that has the largest initial-state shift, against its own site in the perfect crystal (or, if it's on none, the mean of the sites), in eV", "methods_and_checks": ["Each is a ΔSCF shift in VASP, with a whole core hole, on r²SCAN's structure in a cell of 168 sites, and is positive for a higher binding energy. A small v is a vacancy. This method missed its lab check: r²SCAN's shifts of hosts' atoms were a mean 56% off those measured for the same bonds at surfaces, at interfaces and in films, mostly too large at charged defects and too small at neutral ones, and its shifts of guests were 89% off. That of Si–H in silicon had the wrong sign, and no metal's line was checked."], "members": [{"member": "Al_Ga–v_In(-3)", "note": "The O is on or near a site of its own, 1.8 Å from the nearest part of the defect, and has 1 Al at 1.78 Å and 2 In at 2.12 Å. The empty site of In is of kind 2 of 2, which has 6 O at 2.15 to 2.21 Å in the perfect crystal.", "r²SCAN": -1.67, "HSE06": -1.71, "PBEsol": -1.63}, {"member": "Si_Ga–v_In(-2)", "note": "The O is on or near a site of its own, 1.7 Å from the nearest part of the defect, and has 1 Si at 1.65 Å and 2 Zn at 2.04 to 2.05 Å. The empty site of In is of kind 2 of 2, which has 6 O at 2.15 to 2.21 Å in the perfect crystal. Another O shifts the other way, by -1.52 eV in r²SCAN.", "r²SCAN": 0.16, "HSE06": 0.17, "PBEsol": 0.08}], "agreement": {"margin": 0.1, "all methods": {"on_each_member's_sign": {"agree": 1, "disagree": 0, "too_close_to_tell": 1}, "on_each_pair's_order": {"agree": 1, "disagree": 0}}, "HSE06 against r²SCAN": {"on_each_member's_sign": {"agree": 2, "disagree": 0}, "on_each_pair's_order": {"agree": 1, "disagree": 0}, "mean_difference": -0.015, "mean_absolute_difference_as_percent_of_the_mean_size": 2.7, "mean_absolute_difference_in_changes_between_members_as_percent_of_their_mean_size": 2.7}, "PBEsol against r²SCAN": {"on_each_member's_sign": {"agree": 1, "disagree": 0, "too_close_to_tell": 1}, "on_each_pair's_order": {"agree": 1, "disagree": 0}, "mean_difference": -0.02, "mean_absolute_difference_as_percent_of_the_mean_size": 6.6, "mean_absolute_difference_in_changes_between_members_as_percent_of_their_mean_size": 6.6}}}]}